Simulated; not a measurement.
{"series": "Crystals of P and Pt", "what_changes": "the composition, and with it the structure", "about": "These values are gathered from the members' own records, and the series may have further members that aren't given here. A pair of members is compared in the methods that have both. The methods disagree on it if two put it in opposite orders, each by more than any stated margin, and it's otherwise too close to tell if one is within that margin. Signs are counted likewise. A percentage is null where the mean size is within the margin. Agreement between methods doesn't show that they're right.", "quantities": [{"quantity": "the static energy of formation from the elements, in eV an atom", "methods_and_checks": ["Plane-wave PAW DFT, with no Hubbard U or spin–orbit coupling. rev-vdW-DF2 made the structures, and the other functionals are single points on those. Each energy had a search for lower electronic states, and is extrapolated to no smearing. optB88-vdW is close kin to rev-vdW-DF2, so their agreement shows little, and RPBE has no dispersion, which leaves layered and molecular crystals strained or unbound. P is counted from black phosphorus. This sort of solid hasn't been checked against measurements here."], "members": [{"member": "PtP2 in Pa-3 (205)", "rev-vdW-DF2": -0.717, "r²SCAN+rVV10": -0.799, "optB88-vdW": -0.688, "RPBE": -0.695}, {"member": "Pt5P2 in C2/c (15)", "rev-vdW-DF2": -0.377, "r²SCAN+rVV10": -0.434, "optB88-vdW": -0.361, "RPBE": -0.392}], "agreement": {"margin": 0.01, "all methods": {"on_each_member's_sign": {"agree": 2, "disagree": 0}, "on_each_pair's_order": {"agree": 1, "disagree": 0}}, "r²SCAN+rVV10 against rev-vdW-DF2": {"on_each_member's_sign": {"agree": 2, "disagree": 0}, "on_each_pair's_order": {"agree": 1, "disagree": 0}, "mean_difference": -0.0695, "mean_absolute_difference_as_percent_of_the_mean_size": 12.7, "mean_absolute_difference_in_changes_between_members_as_percent_of_their_mean_size": 7.4}, "optB88-vdW against rev-vdW-DF2": {"on_each_member's_sign": {"agree": 2, "disagree": 0}, "on_each_pair's_order": {"agree": 1, "disagree": 0}, "mean_difference": 0.0225, "mean_absolute_difference_as_percent_of_the_mean_size": 4.1, "mean_absolute_difference_in_changes_between_members_as_percent_of_their_mean_size": 3.8}, "RPBE against rev-vdW-DF2": {"on_each_member's_sign": {"agree": 2, "disagree": 0}, "on_each_pair's_order": {"agree": 1, "disagree": 0}, "mean_difference": 0.0035, "mean_absolute_difference_as_percent_of_the_mean_size": 3.4, "mean_absolute_difference_in_changes_between_members_as_percent_of_their_mean_size": 10.9}}}]}